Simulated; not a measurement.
{"formula": "TiF4", "space_group": "P2_1/c", "property": "band gap", "method": {"name": "HSE06, without phonons or spin–orbit coupling, but for the values that name the coupling", "program": "dft", "known_error": "We have no test on such crystals, and in our tests on other compounds of early transition metals HSE06 was usually wider than the measured gap, mostly an edge of absorption, by 0.4 to 1.0 eV."}, "caution": "The crystal's structure or ground state is in some doubt; see the notes after the results.", "structure": {"cell": {"a": 4.987, "b": 5.425, "c": 9.151, "beta": 97.23}, "sites": [["Ti", "4e", 0.1614, 0.1527, 0.1311], ["F", "4e", 0.0045, 0.6297, 0.7485], ["F", "4e", 0.206, 0.6076, 0.4935], ["F", "4e", 0.2504, 0.1228, 0.5106], ["F", "4e", 0.4709, 0.1029, 0.2383]], "relaxed_in": "r²SCAN+rVV10", "starting_structure": "a guess, made by putting other elements into another crystal's structure, and relaxing or resizing it with learned potentials"}, "values": {"band_gap_eV": 6.85, "gap_type": "direct", "valence_top_at": "Γ", "conduction_bottom_at": "Γ", "least_direct_gap_eV": 6.85, "band_gap_with_spin_orbit_eV": 6.84}, "ground_state": {"method": "r²SCAN+rVV10", "program": "dft", "energy_above_hull_meV_per_atom": 10, "band_gap_eV": 5.22, "magnetic_order": "none"}, "notes_on_the_results": {"notes": ["The gap with spin–orbit coupling is HSE06's, less the 0.01 eV that the coupling takes from the gap in r²SCAN on this structure.", "The remaining notes are on the crystal's structure and ground state.", "The crystal lies 10 meV per atom above another structure of this formula, one from our own calculations in space group P-42_1m."]}, "run_times": {"this_property": ["HSE06 single point with band energies (20 atoms, 24 k-points, bands at 6 k-points): 18 s on 16 vCPUs (AMD EPYC).", "r²SCAN single point (20 atoms, 36 k-points): 8 s on 4 vCPUs (AMD EPYC).", "r²SCAN single point (20 atoms, 168 k-points): 8 s on 16 vCPUs (AMD EPYC).", "r²SCAN single point with band energies (20 atoms, 36 k-points, bands at 95 k-points): 10 s on 16 vCPUs (AMD EPYC).", "r²SCAN single point with band energies (20 atoms, 36 k-points, bands at 32 k-points): 14 s on 4 vCPUs (AMD EPYC).", "r²SCAN+SOC single point with band energies (20 atoms, 36 k-points, with a search for the band edges over many further k-points): 18 s on 16 vCPUs (AMD EPYC).", "Together these used 16 vCPU-minutes.", "Of these, the runs added for a study of the band edges with spin–orbit coupling (methods run: r²SCAN, r²SCAN+SOC) used 11 vCPU-minutes.", "A calculation may also rest on runs that weren't added for it."]}}